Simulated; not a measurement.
{"property": "segregation of a dopant, solute or vacancy to a planar fault", "host": "AlN", "host_structure": "wurtzite", "fault": "prismatic stacking fault on (1 1 -2 0), with a shift of 1/2[1 -1 0 1]", "guest": "Sb on a site of N, neutral", "series": ["Guests on sites of N at the prismatic stacking fault on (1 1 -2 0), with a shift of 1/2[1 -1 0 1] in wurtzite AlN"], "definition": "A segregation energy is that of the cell with the guest at a site, less that with it at the reference, 11.8 Å from the fault's middle. A negative one means that the fault binds the guest. The record is for this charge alone, which needn't be the stable one.", "method": "r²SCAN, with plane waves and PAW, in a fixed periodic cell of 240 sites, in which the faults lie 23 Å apart and the guest 10.0 Å from its images. The learned potential PET-MAD, which knows no charge, relaxed 24 starts, with the guest or its neighbours pushed off each site. r²SCAN relaxed every atom, from each ideal site and from a form off it, shaken and without symmetry. The plane waves faded out smoothly about a cutoff of 510 eV, with Gaussian smearing of 0.01 eV, and energies are taken to zero width. The k-mesh was 2×2×1, shifted off Γ. The DFT code's search for lower electronic states ran on each final structure, and included magnetic ones. HSE06 and PBEsol repeated the main sites as single points on r²SCAN's structures, at 480 and 480 eV. The structures were scaled by 1.002 for PBEsol, which brings the pure host to that functional's own volume. There is no spin–orbit coupling, and no vibration or temperature. Neighbours are listed out to 2.30 Å, or to 1.22 times the nearest one's distance if that is more.", "known_errors": "No segregation energy has been checked against a measurement. Wider or longer cells moved ten guests' energies by 0.003 eV (3%) on average, and at most by 0.019. A search with about three times the starts, and harder shakes, changed one of 32 cases drawn at random by over 0.01 eV: an interstitial H, by 0.08. None of those guests had a lone pair.", "segregation_energy_on_the_site_nearest_the_fault's_middle_eV": {"r2SCAN": -1.489, "HSE06": -1.436, "PBEsol": -1.476}, "agreement": "The methods agree on the sign. They span 0.053, or 4% of their mean size.", "sites": [{"height_ang": -0.9, "segregation_energy_eV": {"r2SCAN": -1.489, "HSE06": -1.436, "PBEsol": -1.476}, "r2SCAN": {"without_the_guest": {"neighbours_ang": "1 Al at 1.845, 2 Al at 1.898, 1 Al at 1.947", "bader_charge_e": -2.49}, "neighbours_ang": "1 Al at 2.368, 1 Al at 2.380, 1 Al at 2.484, 1 Al at 2.691, 1 Al at 2.834", "move_off_the_site_ang": 0.77, "bader_charge_e": -2.17, "gap_on_a_mesh_that_misses_the_band_edges_eV": 3.52}}, {"height_ang": -2.43, "segregation_energy_eV": {"r2SCAN": 0.206, "HSE06": 0.218, "PBEsol": 0.206}, "r2SCAN": {"without_the_guest": {"neighbours_ang": "1 Al at 1.863, 1 Al at 1.879, 2 Al at 1.892", "bader_charge_e": -2.51}, "neighbours_ang": "1 Al at 2.324, 1 Al at 2.360, 1 Al at 2.380, 1 Al at 2.403", "move_off_the_site_ang": 0.15, "bader_charge_e": -2.2, "gap_on_a_mesh_that_misses_the_band_edges_eV": 3.63}}, {"height_ang": -3.98, "segregation_energy_eV": {"r2SCAN": -0.042}, "r2SCAN": {"without_the_guest": {"neighbours_ang": "2 Al at 1.886, 2 Al at 1.898", "bader_charge_e": -2.5}, "neighbours_ang": "2 Al at 2.361, 1 Al at 2.373, 1 Al at 2.415", "move_off_the_site_ang": 0.1, "bader_charge_e": -2.2, "gap_on_a_mesh_that_misses_the_band_edges_eV": 3.64}}, {"height_ang": -5.53, "segregation_energy_eV": {"r2SCAN": -0.03}, "r2SCAN": {"without_the_guest": {"neighbours_ang": "3 Al at 1.889, 1 Al at 1.900", "bader_charge_e": -2.5}, "neighbours_ang": "3 Al at 2.363, 1 Al at 2.416", "move_off_the_site_ang": 0.11, "bader_charge_e": -2.19, "gap_on_a_mesh_that_misses_the_band_edges_eV": 3.7}}, {"height_ang": -10.19, "segregation_energy_eV": {"r2SCAN": 0.002}, "r2SCAN": {"without_the_guest": {"neighbours_ang": "3 Al at 1.888, 1 Al at 1.900", "bader_charge_e": -2.5}, "neighbours_ang": "3 Al at 2.362, 1 Al at 2.416", "move_off_the_site_ang": 0.11, "bader_charge_e": -2.2, "gap_on_a_mesh_that_misses_the_band_edges_eV": 3.74}}, {"height_ang": 11.75, "role": "the reference", "stands_at_eV": 0.0, "r2SCAN": {"without_the_guest": {"neighbours_ang": "3 Al at 1.888, 1 Al at 1.900", "bader_charge_e": -2.5}, "neighbours_ang": "3 Al at 2.362, 1 Al at 2.416", "move_off_the_site_ang": 0.11, "bader_charge_e": -2.2, "gap_on_a_mesh_that_misses_the_band_edges_eV": 3.75}}], "relaxation_volume_at_the_reference_from_the_cell's_pressure_r2SCAN_ang3": 24.3, "clean_fault_r2SCAN": {"energy_mJ_per_m2": 1136, "expansion_along_the_normal_ang": 0.19, "volume_for_each_site_ang3": 10.49}, "perfect_crystal_r2SCAN": {"space_group": "P6_3mc (186)", "unstrained_cell_to_which_the_indices_refer": {"a_ang": 3.107, "b_ang": 3.107, "c_ang": 4.979, "alpha": 90.0, "beta": 90.0, "gamma": 120.0}, "bulk_modulus_at_fixed_shape_and_sites_GPa": 211, "unstrained_gap_eV": 4.91}, "structures_r2SCAN": {"about": "The atoms are those nearest the guest, in Å from it, with z along the fault's normal.", "cell_ang": [[9.958, 0.0, 0.0], [0.0, 10.763, 0.0], [-2.489, 0.0, 23.493]], "at_a_height_of_-0.9_ang": ["Sb 0.000 0.000 0.000", "Al -0.878 -0.995 1.961", "Al -0.837 0.363 -2.199", "Al 2.360 -0.729 -0.265", "Al -0.704 -2.586 -0.243", "Al -0.648 2.740 -0.316", "N -0.081 2.087 -2.032", "N -0.094 -2.709 1.564", "N 2.578 -0.799 1.631", "N 2.546 0.154 -1.915", "N -0.085 2.795 1.556", "Al -3.105 -0.757 -0.274", "Al 1.814 1.906 -1.872", "N -0.083 0.076 3.230", "N -2.724 -0.823 1.642", "N -2.689 0.155 -1.915", "Al 1.829 -2.554 1.514"], "at_the_reference": ["Sb 0.000 0.000 0.000", "Al -0.859 1.085 1.914", "Al -0.859 1.085 -1.914", "Al -0.855 -2.202 0.000", "Al 2.416 -0.006 0.000", "Al -3.100 -0.007 0.000", "N 2.547 0.932 1.640", "N 2.547 0.932 -1.640", "N 2.546 -1.895 0.000", "N -0.114 2.783 1.654", "N -0.114 2.783 -1.654", "N -0.113 -2.817 1.606", "N -0.113 -2.817 -1.607", "N -0.112 0.017 3.256", "N -0.112 0.017 -3.256", "N -2.724 0.933 1.643", "N -2.724 0.932 -1.643", "N -2.722 -1.898 0.000"]}, "run_times": ["r²SCAN relaxation of the perfect crystal, in the DFT code (4 atoms): 10 s on 8 vCPUs (AMD EPYC).", "a search of a boundary's structures on the learned potential PET-MAD (60 atoms): 63 s on 16 vCPUs (AMD EPYC).", "r²SCAN relaxation of a fault, with single points of it and of the perfect crystal, in the DFT code (60 atoms): 410 s on 16 vCPUs (AMD EPYC).", "a search of a guest's sites and forms on the learned potential PET-MAD (240 atoms): 291 s on 16 vCPUs (AMD EPYC).", "r²SCAN runs of the wide cell without a guest, in the DFT code, 2 runs (240 atoms): 18 to 88 s each on 16 vCPUs (AMD EPYC).", "r²SCAN relaxation and single point of a guest at one site, in the DFT code, 12 runs (240 atoms): 197 to 265 s each on 16 vCPUs (AMD EPYC).", "HSE06 single points on r²SCAN's structures, in the DFT code (240 atoms): 42 s on one H100.", "PBEsol search for the perfect crystal's volume, in the DFT code (4 atoms): 4 s on 8 vCPUs (AMD EPYC).", "PBEsol single points on r²SCAN's structures, in the DFT code, 3 runs (240 atoms): 77 to 99 s each on 16 vCPUs (AMD EPYC)."]}